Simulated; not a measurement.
{"subject": "Segregation of Ta to the Σ3 (111)[1-10] symmetric tilt boundary of Cu (fcc)", "series": ["Guests at the Σ3 (111)[1-10] symmetric tilt boundary of Cu (fcc), in which the guest changes", "Ta at the grain boundaries of Cu (fcc), in which the boundary changes", "Ta at the Σ3 (111)[1-10] symmetric tilt boundary of fcc metals, in which the host changes"], "method": "Plane-wave PAW r²SCAN, at a cutoff of 450 eV, with no spin–orbit coupling, zero-point energy or entropy. The periodic cell has 144 sites and one guest for every 0.66 nm² of the boundary, 8.8 Å from its images. Its size is fixed, and its second boundary, whose atoms are held, is 12.4 Å away. The learned potential PET-MAD proposed forms at the boundary from 15 starts. r²SCAN relaxed 2 of those forms, mostly the likeliest to be lowest. The perfect crystal, in a cell of 108 sites, was searched likewise. The starts had the guest both on sites and in holes, and an atom that it replaces goes to the perfect crystal. A guest beside a vacancy wasn't tried, and a large one may lie lower there. Relaxations ran to 0.015 eV/Å, looser than the program's default, on 6 k-points with a Gaussian smearing of 0.25 eV. Each energy is a single point on 35 k-points, at a smearing of 0.15 eV, with a search for lower electronic states, extrapolated to no smearing. In those the program solves a few k-points and interpolates to the rest, which isn't its default, and the search's trials take a coarser mesh. The other cells' meshes are about as dense. The other methods are such single points on r²SCAN's lowest structures, scaled to their own volume of Cu: PBEsol (360 eV, lengths × 0.9964) and RPBE (360 eV, lengths × 1.0269). Neighbours are an element's atoms up to 1.25 times as far as its nearest. A segregation energy is a form's energy less that of the guest's lowest form in the perfect crystal, so a negative one means that the boundary binds it. Whether the guest would dissolve or precipitate isn't tested.", "known_errors": "In our tests on 14 cases in metals, twice the area moved the lowest segregation energy by 0.04 eV on average (6% of the mean size, and at most 0.20 eV), and the change in the work of separation by 0.05 eV on average (5% of the mean size, and at most 0.39 eV). Harder searches on other potentials found a form over 0.05 eV lower, in the bulk or at the boundary, in none of 40 random cases, and on the faces in 1 of 40.", "lab_check": "This sort missed its lab check, of segregation energies in metals. Differences between guests' enthalpies in one metal were off by 0.43 eV, or 139% of their measured size. The median of three of our higher-energy boundaries stood for a polycrystal. Ours is the lowest site's energy at 0 K, while a measurement is made hot, and averages over many sites.", "clean_boundary": {"method": "r²SCAN", "crystal": "fcc", "sigma": 3, "disorientation_deg": 60.0, "energy_J_m2": 0.024, "excess_volume_A": -0.0, "work_of_separation_J_m2": 3.15, "roomiest_hole_radius_A": 1.79, "roomiest_hole_radius_in_the_bulk_A": 1.79, "repeat_in_coincidence_cells": 1, "found_by": "A search of 3,379 trials on interatomic potentials, ranked by the learned PET-MAD, varied the grains' slide, the boundary's number of atoms and its repeat, at the crystal's composition. r²SCAN relaxed the lowest candidates, and this is the lowest of those that ended soundly, or the simplest that ties with it."}, "in_the_perfect_crystal": [{"form": "in place of Cu", "r²SCAN": {"site_without_the_guest": {"neighbours": "12 Cu at a mean 2.53 Å", "Voronoi_volume_A3": 11.4}, "guest_to_neighbours_A": {"Cu": [2.59, 2.59, 2.59, 2.59, 2.59, 2.59, 2.59, 2.59, 2.59, 2.59, 2.59, 2.59]}, "guest_Voronoi_volume_A3": 12.3, "largest_move_of_the_host_A": 0.06, "guest_Bader_charge_e": 1.18}}], "at_the_boundary": [{"form": "in place of Cu, 2.1 Å from the plane", "such_places_per_nm2": 36.13, "r²SCAN": {"site_without_the_guest": {"neighbours": "12 Cu at a mean 2.53 Å", "Voronoi_volume_A3": 11.4}, "guest_to_neighbours_A": {"Cu": [2.58, 2.58, 2.58, 2.58, 2.58, 2.58, 2.59, 2.59, 2.59, 2.59, 2.6, 2.6]}, "guest_Voronoi_volume_A3": 12.3, "largest_move_of_the_host_A": 0.09, "guest_Bader_charge_e": 1.19, "segregation_energy_eV": -0.01}}, {"form": "in place of Cu, on the plane", "such_places_per_nm2": 18.06, "r²SCAN": {"site_without_the_guest": {"neighbours": "12 Cu at a mean 2.53 Å", "Voronoi_volume_A3": 11.4}, "guest_to_neighbours_A": {"Cu": [2.58, 2.58, 2.58, 2.58, 2.58, 2.58, 2.6, 2.6, 2.6, 2.6, 2.6, 2.6]}, "guest_Voronoi_volume_A3": 12.3, "largest_move_of_the_host_A": 0.09, "guest_Bader_charge_e": 1.19, "segregation_energy_eV": 0.05}}], "lowest_form": {"segregation_energy_eV": {"r²SCAN": -0.01, "PBEsol": 0.0, "RPBE": -0.02}, "agreement": "In r²SCAN, PBEsol and RPBE the value is within 0.05 eV of zero."}, "cohesion": {"method": "The cell is parted at the weakest cut that was found for the clean boundary (others may be as weak) by 13 Å of vacuum, with a dipole correction, and relaxed. The change in the work of separation is the guest's energy on the faces less that in its lowest form at the boundary (Rice and Wang's measure), so a positive one strengthens it and a negative one embrittles it. This is ideal brittle parting, with no plasticity, and it matters only as far as the guest gathers there. r²SCAN relaxed 2 of the potential's forms on the faces.", "lab_check": "This sort passed its lab check, of the sign of a guest's effect on cohesion in metals. Most of those measurements are loose, and the size of the change is unchecked.", "with_the_guest_in_its_lowest_form_on_or_just_under_either_face": {"form": "in place of Cu, 1.9 Å beneath the outermost plane of a face", "r²SCAN": {"site_without_the_guest": {"neighbours": "12 Cu at a mean 2.52 Å", "Voronoi_volume_A3": 11.3}, "guest_to_neighbours_A": {"Cu": [2.55, 2.55, 2.55, 2.58, 2.58, 2.58, 2.58, 2.58, 2.58, 2.67, 2.67, 2.67]}, "guest_Voronoi_volume_A3": 12.3, "largest_move_of_the_host_A": 0.21, "guest_Bader_charge_e": 1.21, "change_in_work_function_eV": -0.02, "segregation_energy_eV": -0.03}, "change_in_work_of_separation_eV_per_guest": {"r²SCAN": -0.02, "PBEsol": -0.03, "RPBE": -0.01}, "at_this_coverage": {"r²SCAN": {"J_m2": 0.0, "percent_of_the_clean_work": -0.2}}, "agreement": "In r²SCAN, PBEsol and RPBE the value is within 0.05 eV of zero."}, "with_the_guest_left_where_that_cut_finds_it": "the same form"}, "structure": {"about": "The lowest form at the boundary, relaxed in r²SCAN, in Å, from the guest outwards. The boundary is normal to z.", "cell": [[7.585, -4.379, 0.0], [7.585, 4.379, 0.0], [0.0, 0.0, 24.772]], "atoms": "Ta 0.00 0.00 0.00; Cu 1.29 -2.24 -0.01; Cu -1.29 2.23 0.00; Cu -2.58 0.00 0.00; Cu 2.58 0.00 -0.01; Cu -1.29 -2.24 -0.01; Cu 1.29 2.24 -0.01; Cu 1.29 -0.74 2.12; Cu 0.00 1.50 2.12; Cu -1.30 -0.75 2.12; Cu -1.29 0.74 -2.13; Cu 0.00 -1.50 -2.13; Cu 1.30 0.74 -2.13; Cu 0.00 -2.90 2.07; Cu 2.51 1.45 2.07; Cu -2.51 -1.45 -2.08; Cu 0.00 2.90 -2.08; Cu -2.52 1.46 2.07; Cu 2.52 -1.46 -2.08; Cu 0.00 0.00 4.15; Cu 0.00 4.38 -0.01; Cu -3.79 -2.19 -0.01; Cu 3.79 -2.19 -0.01; Cu 3.80 -0.74 2.07; Cu -3.80 0.74 -2.08; Cu -3.81 -0.74 2.07; Cu 3.81 0.74 -2.08; Cu -1.26 -0.73 -4.16; Cu 0.01 1.45 -4.16; Cu 1.27 -0.73 -4.16; Cu -1.26 -2.20 4.15; Cu 1.27 2.20 4.15; Cu 1.27 -2.20 4.15; Cu 2.54 0.00 4.15; Cu -2.54 0.00 4.16; Cu -1.27 2.20 4.16; Cu -5.06 0.00 -0.01; Cu 5.06 0.00 -0.01; Cu -2.54 1.47 -4.17; Cu 0.01 -2.95 -4.17; Cu 2.55 1.47 -4.17; Cu 5.04 1.45 2.07; Cu -5.04 -1.45 -2.08; Cu -5.05 1.46 2.07; Cu 5.05 -1.46 -2.08; Cu -3.78 -0.73 -4.14; Cu -1.26 3.64 -4.14; Cu -2.51 -2.92 -4.14; Cu 1.27 3.64 -4.14; Cu 3.80 -0.73 -4.14; Cu -3.79 -2.19 4.13; Cu 0.00 4.37 4.13; Cu 3.79 -2.19 4.13; Cu 0.01 -0.01 -6.22; Cu -1.26 0.73 6.20; Cu 1.27 0.73 6.20; Cu 0.01 -1.47 6.20; Cu -5.05 0.00 4.14; Cu 5.06 0.00 4.14; Cu 6.32 -0.71 2.07; Cu -6.32 0.71 -2.08; Cu -6.32 -0.71 2.07; Cu -5.05 1.46 -4.14; Cu 6.33 0.71 -2.08; Cu -2.52 -0.01 -6.21; Cu -1.25 2.18 -6.21; Cu -1.25 -2.20 -6.21; Cu 1.28 2.18 -6.21; Cu 1.28 -2.20 -6.21; Cu 2.54 -0.01 -6.21; Cu -2.52 -1.46 6.20; Cu 0.01 2.91 6.20; Cu 2.53 -1.46 6.20; Cu -3.79 0.73 6.20; Cu -2.53 2.92 6.20; Cu 3.80 0.73 6.20; Cu -3.77 -2.19 -6.22; Cu 0.01 4.36 -6.22; Cu -3.79 2.19 -6.22; Cu -5.04 -0.01 -6.21; Cu 5.07 -0.01 -6.21; Cu -5.04 -1.46 6.20; Cu 0.01 1.45 8.26; Cu -1.25 -0.74 8.26; Cu 1.27 -0.74 8.26; Cu -1.25 0.72 -8.27; Cu 0.02 -1.47 -8.27; Cu 1.28 0.72 -8.27; Cu -2.52 1.45 8.26; Cu 0.01 -2.93 8.26; Cu 2.54 1.46 8.26; Cu -2.51 -1.47 -8.27; Cu 0.02 2.91 -8.27; Cu 2.54 -1.47 -8.27; Cu -6.32 0.72 6.20; Cu 6.33 0.72 6.20; Cu -3.78 -0.73 8.26; Cu -1.26 3.64 8.26; Cu -3.77 0.72 -8.27; Cu -2.51 2.91 -8.27; Cu 1.27 3.64 8.26; Cu -2.52 -2.92 8.26; Cu 3.80 -0.73 8.26; Cu -1.25 -3.66 -8.27; Cu 3.81 0.72 -8.27; Cu -5.05 1.46 8.26; Cu -5.04 -1.47 -8.27; Cu 0.01 -0.01 10.32; Cu -6.30 0.72 -8.27; Cu 0.02 1.45 -10.33; Cu -1.24 -0.74 -10.33; Cu 1.29 -0.74 -10.33; Cu -2.51 -0.01 10.32; Cu -1.25 2.18 10.32; Cu 1.28 2.18 10.32; Cu -1.25 -2.20 10.32; Cu 2.54 -0.01 10.32; Cu 1.27 -2.20 10.32; Cu -2.51 1.45 -10.33; Cu 0.02 -2.93 -10.33; Cu 2.55 1.45 -10.33; Cu -3.77 -0.74 -10.33; Cu -1.24 3.64 -10.33; Cu -2.51 -2.93 -10.33; Cu 3.82 -0.74 -10.33; Cu -3.78 2.18 10.32; Cu -3.78 -2.20 10.32; Cu 0.01 4.37 10.32; Cu -5.04 -0.01 10.32; Cu 5.07 -0.01 10.32; Cu -5.03 1.45 -10.33; Cu -6.30 -0.74 -10.33; Cu -1.25 0.72 12.38; Cu 0.02 -1.47 12.38; Cu 1.28 0.72 12.38; Cu -2.51 -1.47 12.38; Cu 0.02 2.91 12.38; Cu 2.55 -1.47 12.38; Cu -3.78 0.72 12.38; Cu -2.51 2.91 12.38; Cu -1.25 -3.66 12.38; Cu 3.81 0.72 12.38; Cu -5.04 -1.47 12.38; Cu -6.30 0.72 12.38"}, "run_times": ["relaxations with the learned potential PET-MAD, which propose the guest's sites, 3 runs (108 to 144 atoms): 130 to 287 s each on 16 vCPUs (AMD EPYC, Intel Xeon).", "r²SCAN relaxation, 6 runs (108 to 144 atoms): 95 to 391 s each on 8 vCPUs (AMD EPYC).", "r²SCAN single point, with a search for lower electronic states, in the DFT code, 4 runs (108 to 144 atoms): 354 to 921 s each on 16 vCPUs (AMD EPYC).", "PBEsol stresses of the perfect crystal, for its lattice, in the DFT code (1 atoms): 4 s on 16 vCPUs (AMD EPYC).", "PBEsol single point, with a search for lower electronic states, in the DFT code, 2 runs (108 atoms): 319 to 618 s each on 8 vCPUs (AMD EPYC).", "RPBE stresses of the perfect crystal, for its lattice, in the DFT code (1 atoms): 5 s on 16 vCPUs (AMD EPYC).", "RPBE single point, with a search for lower electronic states, in the DFT code, 2 runs (108 atoms): 466 to 627 s each on 8 vCPUs (AMD EPYC).", "r²SCAN relaxation, 5 runs (144 atoms): 13 to 22 s each on one H200.", "r²SCAN single point, with a search for lower electronic states, in the DFT code (144 atoms): 31 s on one H200.", "r²SCAN single point, with a search for lower electronic states, in the DFT code, 2 runs (144 atoms): 39 to 52 s each on one H100.", "PBEsol single point, with a search for lower electronic states, in the DFT code, 3 runs (144 atoms): 23 to 38 s each on one H200.", "PBEsol single point, with a search for lower electronic states, in the DFT code (144 atoms): 351 s on 16 vCPUs (AMD EPYC).", "RPBE single point, with a search for lower electronic states, in the DFT code, 3 runs (144 atoms): 26 to 42 s each on one H200.", "RPBE single point, with a search for lower electronic states, in the DFT code (144 atoms): 362 s on 16 vCPUs (AMD EPYC).", "r²SCAN relaxation (144 atoms): 144 s on 16 vCPUs (AMD EPYC)."]}